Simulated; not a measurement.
{"property": "local vibrational modes of a defect", "host": "4H-SiC", "formula": "SiC", "defect": "an interstitial N", "symbol": "N_i", "charge": "-1", "space_group_of_the_host": "P6_3mc", "series": ["Local modes of an interstitial atom in 4H-SiC", "Local modes of N_i in 4H-SiC, by charge", "Local modes of N_i(-1) across hosts"], "method": "Every value is calculated by DFT, and not measured, in the plane-wave PAW program VASP 6.6.1, and is in the meta-GGA r²SCAN unless it's under another method's name. The cell has 96 sites, on the lattice of r²SCAN in our DFT code, with one mean-value k-point, a cutoff of 500 eV and the PAW files C_GW_new, N_GW_new and Si. Its charge has a uniform background, and its forces no correction for that. Each run began with a rough one in PBEsol, from neutral atoms, whose mismatch in charge can set off a BRMIX warning there. The form and spin that it starts from were the lowest at this charge in HSE06, in a search of many sites, shapes and spins in our DFT code, on an earlier build, in which this charge is stable for some Fermi levels. That leaves out states whose carrier spreads into the host's bands. Such a search misses a lower form in about 4% of cases. r²SCAN relaxed that start, and moved the light atom (N#1) by ±0.02 Å along three axes. The other force constants began as the perfect supercell's in r²SCAN, with guessed springs for new bonds. Those that a local mode needs were then calculated, by further moves along it, until at least 95% of it lay along calculated moves. That analysis is by our own code. To compare methods, the screened hybrid HSE06 and the GGAs PBEsol and RPBE were each set to relax the defect in that cell, and to move it there along the highest of those modes, up to three (only the highest of a degenerate set), allowing for a small change in their shape. All keep that one lattice. Each method's own would change its values. There is no dispersion term, spin–orbit coupling, temperature or zero-point expansion of the lattice.", "lab_check": "For modes of heavier atoms, r²SCAN passed a check against 45 measured lines in semiconductors, with none in an oxide. It found no mode for one. Its harmonic values of the rest were 2.0% off on average and 9% at worst, and its changes between defects in one host were 8% off, with the right sign in 269 of the 270 that were over 3%. HSE06 was about 2% off, and PBEsol and RPBE 3 to 4% too low. Over both H and heavier atoms, 45 isotope shifts were 4.6% off. Most of the measured lines were read in abstracts, reviews and tables, and no mode in a gap of the host's bands was among them.", "known_error": "In 95 defects in oxides, nitrides and other crystals with wide gaps, a cell of about twice this size changed local modes by 0.5% on average and 2.6% at most, but for one that relaxed otherwise. A 2×2×2 k-mesh changed those of about 120 defects by 0.2% on average and 3% at most. Harder PAW files at 950 eV changed 115 defects' modes by 0.5% on average and 7% at most. Moving every atom changed three defects' by at most 0.2%. A mode near a band's edge can count as local in one cell and not in another, and one can be missed if it's weakly localised, above all in a gap, or if it lies mostly on a displaced neighbour. Under 1,000 cm⁻¹ HSE06's values, which come from its forces, are now and then rough. ", "definitions": "A local mode here lies outside the perfect crystal's phonon bands (over 1% above their top, or in a gap and 2.5% clear of them), and has at least 30% of its kinetic energy on the light atoms and their neighbours. The defect's other atoms may have modes of their own, which are given apart, and only where they were calculated and lie over 2% above the bands. The point group is that of the atoms within about 3 Å of the defect, to 0.05 Å. Modes that it makes degenerate are given as one, at their mean, since the cell's shape and its k-points can split them, and can lower the point group too. Wavenumbers are harmonic unless they're called anharmonic, and are for each element's commonest isotope. Whether a mode shows in infrared absorption or Raman scattering isn't calculated. A light atom's force constants and own wavenumbers are with every other atom held, along its three principal axes, and aren't lines of a spectrum. Its quartiles are those of the wavenumbers among which its kinetic energy along that axis is shared once all atoms move. Inside the host's bands these are rough, since they rest mostly on the perfect crystal's force constants, and are no sharp lines. A small v is a vacancy.", "notes": ["HSE06 has no values, as by our test it relaxed to another structure, or put the unpaired electrons elsewhere."], "structure_in_r²SCAN": {"shape": "One N lies between the sites, with 1 C at 1.44 Å and 3 Si at 1.64 to 2.08 Å. Of the host's other atoms, these have drawn apart: Si–C from 1.89 to 2.75 Å.", "point_group": "C1", "atoms_Å": {"N#1": "0.000 0.000 0.000", "C#2": "0.933 -0.300 -1.052", "Si#3": "-1.330 0.947 -0.118", "Si#4": "0.438 -0.073 1.877", "Si#5": "0.621 -1.957 -0.317", "C#6": "0.571 -1.951 1.583"}, "largest_force_left_eV/Å": 0.007}, "electrons_in_r²SCAN": {"net_spin_μB": 0, "least_gap_within_one_spin_at_the_k_point_eV": 2.36, "energies_of_other_net_spins_above_it_unrelaxed_eV": {"2 μB": 2.45}}, "top_of_the_host's_phonon_bands_in_r²SCAN": "956 cm⁻¹, from the force constants of a perfect cell of 160 sites. Those lack the long-range field of the longest longitudinal optical waves, which may lie higher, or in a gap. Without that field a gap among the optical bands can also close, and a mode in it then isn't listed.", "local_modes": [{"r²SCAN_wavenumber_cm⁻¹": 1310, "degeneracy": 1, "lies": "37% above the host's phonon bands", "motion": "N#1 moves to and fro between C#2 and Si#3, lengthening one distance as it shortens the other: an asymmetric stretch.", "shares_of_its_kinetic_energy": {"N#1": 0.65, "C#2": 0.27, "Si#3": 0.06}, "moves_for_a_longest_of_1": {"N#1": "-0.83 0.43 0.35", "C#2": "0.44 -0.07 -0.53", "Si#3": "0.17 -0.13 0.04"}, "changes_of_bonds_with_those_moves": {"N#1–C#2": 1.57, "N#1–Si#3": -1.11, "N#1–Si#4": -0.14, "N#1–Si#5": 0.74}, "direction_of_N#1's_move": "69° from the c axis", "isotopes_in_r²SCAN": [{"change": "¹⁵N in place of ¹⁴N at N#1", "wavenumber_cm⁻¹": 1282, "shift_cm⁻¹": -28.4}, {"change": "¹³C in place of ¹²C at C#2", "wavenumber_cm⁻¹": 1297, "shift_cm⁻¹": -13.0}], "by_method_cm⁻¹": {"r²SCAN": 1310, "PBEsol": 1309, "RPBE": 1288}, "methods'_range_as_%_of_their_mean": 1.7}, {"r²SCAN_wavenumber_cm⁻¹": 988, "degeneracy": 1, "lies": "3% above the host's phonon bands, but so near them that the longest longitudinal optical waves, which the cell lacks, may reach it", "shares_of_its_kinetic_energy": {"C#2": 0.37, "N#1": 0.24, "Si#3": 0.11, "C#6": 0.09}, "moves_for_a_longest_of_1": {"N#1": "0.42 -0.35 0.51", "C#2": "0.07 -0.05 -1.00", "Si#3": "-0.28 0.23 -0.05", "Si#5": "0.04 -0.13 0.07", "C#6": "-0.27 0.31 -0.27"}, "changes_of_bonds_with_those_moves": {"N#1–C#2": 0.81, "N#1–Si#3": 0.95, "N#1–Si#4": -0.59, "N#1–Si#5": -0.26}, "direction_of_N#1's_move": "48° from the c axis", "isotopes_in_r²SCAN": [{"change": "¹⁵N in place of ¹⁴N at N#1", "wavenumber_cm⁻¹": 981, "shift_cm⁻¹": -7.6}, {"change": "¹³C in place of ¹²C at C#2", "wavenumber_cm⁻¹": 975, "shift_cm⁻¹": -12.7}], "by_method_cm⁻¹": {"r²SCAN": 988, "PBEsol": 972, "RPBE": 971}, "methods'_range_as_%_of_their_mean": 1.8}], "light_atoms_in_r²SCAN": [{"atom": "N#1", "neighbours_Å": {"C#2": 1.438, "Si#3": 1.637, "Si#4": 1.929, "Si#5": 2.078}, "principal_axes": [{"axis": "-0.85 0.45 0.26", "force_constant_eV/Å²": 63.8, "own_wavenumber_cm⁻¹": 1113, "quartiles_cm⁻¹": [770, 1310, 1310]}, {"axis": "0.17 -0.22 0.96", "force_constant_eV/Å²": 25.2, "own_wavenumber_cm⁻¹": 699, "quartiles_cm⁻¹": [520, 590, 900]}, {"axis": "0.49 0.86 0.11", "force_constant_eV/Å²": 4.08, "own_wavenumber_cm⁻¹": 282, "quartiles_cm⁻¹": [130, 130, 310]}]}], "bonds_by_method_Å": {"N#1–C#2": {"r²SCAN": 1.438, "PBEsol": 1.427, "RPBE": 1.44}}, "host_crystal": {"primitive_cell_Å": ["3.0779 0.0000 0.0000", "-1.5390 2.6655 0.0000", "0.0000 0.0000 10.0772"], "supercell_matrices": {"96 sites": [[4, 2, 0], [-2, 2, 0], [1, 2, 1]]}}, "run_times": ["r²SCAN relaxation, force constants and local modes, in VASP, in the small cell (97 atoms): 1,751 s on 16 vCPUs (AMD EPYC).", "HSE06 relaxation and displacements, in VASP, in the small cell (97 atoms): 1,791 s on 32 vCPUs (AMD EPYC).", "PBEsol relaxation and displacements, in VASP, in the small cell (97 atoms): 422 s on 16 vCPUs (AMD EPYC).", "RPBE relaxation and displacements, in VASP, in the small cell (97 atoms): 266 s on 16 vCPUs (AMD EPYC).", "r²SCAN single point at another spin, in VASP, in the small cell (97 atoms): 98 s on 16 vCPUs (Intel Xeon)."]}